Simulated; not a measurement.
{"material": "Cmcm CaAg(010) on R-3c AlF₃(0001)", "family": "metals on semiconductors and insulators", "design": {"substrate": "AlF3", "film": "CaAg", "fit": 1}, "method": "One abrupt interface between two stoichiometric slabs in vacuum, at 0 K, with the film strained to the substrate. Indices are on the axes of each space group's standard setting. Each crystal was relaxed beforehand in r²SCAN+rVV10 in VASP. The learned potential PET-MAD ranked its faces and endings, and with D3 chose the arrangement, and but for magnetic metals and some other magnets set the film's thinning and inner displacements and each slab's far face, which DFT holds as they are. r²SCAN+rVV10 in our DFT code (PAW, 480 eV, dipole correction) relaxed up to 6 Å on each side of the interface, and the same atoms of each slab alone, for up to three pairs of endings. The values are those of the pair with the highest work of separation less the cost of its two cuts, which is the potential's. Band edges are those of the unstrained bulk crystals in HSE06, plus any spin–orbit shift from r²SCAN in VASP, lined up by the atoms' potentials in each slab's middle, and followed to the interface along any field there.", "check_against_measurements": {"summary": "The barriers were compared with published measurements on 249 pairs, whatever face was measured and with a pair's two barriers related by its measured gap, and were 0.45 eV off for electrons and 0.53 for holes (root mean square), with the largest misses on wide gaps. Their differences between two substrates under one metal beat predicting none, though for electrons only narrowly without the gaps of over 5 eV, but those between two metals on one substrate didn't: they were 0.44 eV off against 0.38, though 70% of those measured at 0.2 eV or more had the right sign. The works were compared with those of 62 pairs, mostly from liquid drops on ceramics or glass and then raised by 28% (the median by which the solid metals' calculated surface energies exceed their liquids' measured surface tensions), and were 0.76 J/m² too high on average, most of all on nitrides, SiC and diamond, and their differences were worse than predicting none (1.04 against 0.54 J/m²). The dipole is unchecked. Where two metals' barriers were calculated to differ by 0.65 eV or more, the measured difference was typically a third of that, so a ranking of metals is the calculation's, and may not hold in real contacts. The 25 electron barriers that were calculated at 0.6 eV or less, with 1.5 eV or more for holes, were 0.5 eV too low on average. About a fifth of the library was added after this comparison: most of its magnets, ordered alloys and semimetals, every crystal of over 24 atoms, and those with Pr, Nd or a noble gas. Eleven electron barriers with those metals, seven of them Cr's, were then 0.77 eV off, or 0.43 without Cr on BN, which was 2.2 eV too low. Three more were stopped unfinished.", "properties": {"electron barrier": {"bar": "missed, with an error in a change of substrate of 0.63 eV, against a bar of 0.40 and 1.31 for predicting no change", "least_change_taken_as_resolved": "0.65 eV"}, "hole barrier": {"bar": "missed, with an error in a change of substrate of 0.80 eV, against a bar of 0.40 and 1.71 for predicting no change", "least_change_taken_as_resolved": "0.8 eV"}}, "failed": {"a barrier's change between two metals on one substrate": "an error of 0.44 eV, against a bar of 0.40 and 0.38 for predicting no change", "work of separation": "an error in a change of 1.04 J/m², against a bar of 0.45 and 0.54 for predicting no change"}}, "known_limit": "Against measurements of liquid metals on crystals with a gap, this method's works of separation did worse than predicting no change. They are those of ideal, clean faces, and can be many times the measured ones, above all on diamond, SiC and nitrides. Where a line on other endings gives only their values, their warnings weren't printed. Such an ending may have a field, charge in its bands, next to no gap or rearranged atoms, as about half of those in a test of junctions did. Our DFT code often warns that a k-mesh, which is shifted off Γ, lacks the crystal's symmetry. For 107 bulk crystals with that warning, the HSE06 gaps were within 0.1 eV of VASP's. Its effect on the slabs is untested.", "warnings": ["AlF₃'s bare levels, and so the dipole, are those of its partly filled plane, and may be far from a real surface's.", "Nothing tests whether the two crystals would react, or whether this interface could be grown. Other faces, endings or oxygen contents can give very different values."], "caution": "Some of these results are doubtful; see the notes after them.", "substrate": {"formula": "AlF3", "space_group": "R-3c", "lattice_lengths_A": [4.795, 4.795, 12.48], "face": "(0001)", "cells_in_the_ending": 2, "outer_planes_before_relaxing": "F₃, Al₂ at 1.0 Å, F₆ at 2.1 Å", "hse06_gap_eV": 10.75, "r2scan_rvv10_gap_without_spin_orbit_coupling_eV": 9.22, "spin_orbit_coupling_included": false, "bare_ionisation_energy_eV": 14.45, "bare_electron_affinity_eV": 3.71}, "film": {"formula": "CaAg", "space_group": "Cmcm", "lattice_lengths_A": [3.979, 11.276, 4.695], "face": "(010)", "cells_in_the_ending": 1, "outer_planes_before_relaxing": "Ca, Ag at 0.8 Å, Ag at 2.4 Å", "note": "The lattice lengths are the unstrained crystal's, and the bare levels the strained film's.", "bare_work_function_eV": 2.61}, "fit": "2 cells of CaAg(010) on 2 of AlF₃(0001), with [001] along [11-20], in 39.8 Å² and 96 atoms; the film is strained by +4.3% and +2.1% in the plane and −2.8% along its normal", "values": {"electron_barrier_eV": 2.61, "hole_barrier_eV": 8.14, "work_of_separation_J_per_m2": 1.29, "shortest_distance_across_A": 2.17, "interface_dipole_eV": -3.7}, "standard_errors": {"work_of_separation_J_per_m2": 0.05, "electron_barrier_eV": 0.35, "hole_barrier_eV": 0.35, "interface_dipole_eV": 0.89, "shortest_distance_across_A": 0.05}, "definitions": {"electron_barrier_eV": "The substrate's conduction edge less the Fermi level.", "hole_barrier_eV": "The Fermi level less the substrate's valence edge.", "work_of_separation_J_per_m2": "The energy to part the interface into two relaxed slabs, with the film still strained.", "shortest_distance_across_A": "The shortest distance between an atom of the substrate and one of the film.", "interface_dipole_eV": "How far joining raises the film's levels against the substrate's, from where a common vacuum level puts them.", "standard_errors": "Rough allowances for tied endings, a field in a slab, charge in r²SCAN's bands or a semimetal's gap on the k-mesh. They aren't statistical, and leave out the method's own error."}, "search": ["the learned potential PET-MAD, with D3's dispersion, relaxed 32 placings of 2 pairs of endings, and has a work of separation of 1.39 J/m² for this one", "AlF₃(0001) is made neutral by a partly filled outer plane, and ends, before relaxing and in 2 cells of its face, in F₃, Al₂ at 1.0 Å, F₆ at 2.1 Å", "CaAg ends, before relaxing and in one cell of its face, in Ca, Ag at 0.8 Å, Ag at 2.4 Å"], "other_endings": ["in the same DFT with AlF₃ ending in F, Al at 1.0 Å, F₅ at 2.1 Å, which ranks 0.05 J/m² behind: electron barrier 1.91 eV, hole barrier 8.84 eV, dipole −1.91 eV and work of separation 1.18 J/m² (its joined cell's furthest atom, of F, moved 0.64 Å; less sure, for a rearranged bare slab)", "another pair of endings ties with the first, in this ranking or in the potential's alone, so its values could have come first"], "bonding": "shortest distance across 2.17 Å (Ca–F, the film's atom first); contacts within 1.17 times their covalent radii and 0.7 Å of both atoms' shortest: Ca–F 10.0 per nm² at 2.17–2.57 Å, Ag–Al 2.5 per nm² at 2.82 Å", "structure": {"cell_A": [[-2.398, 4.153, 0.0], [-7.193, -4.153, 0.0], [0.0, 0.0, 48.0]], "symbols": "F F F Al Al F F F F F F Al Al F F F F F F Al Al F F F F F F Al Al F F F F F F Al Al F F F F F F Al Al F F F F F F Al Al F F F F F F Al Al F F F F F F Al Al F F F Ca Ag Ag Ca Ca Ag Ag Ca Ca Ag Ag Ca Ca Ag Ag Ca Ca Ag Ag Ca Ca Ag Ag Ca", "substrate_atoms": 72, "positions_from_the_learned_potential_A": [[-7.16, 1.4, 6.7], [-3.46, 0.08, 7.3], [-2.07, 2.29, 6.91], [-4.78, -2.74, 8.31], [-2.57, 1.25, 8.09], [-3.91, 1.68, 9.2], [-1.84, 0.03, 9.23], [-3.86, -1.64, 9.26], [-6.3, -2.5, 9.12], [-6.73, -0.06, 9.1], [-1.51, 2.45, 9.29], [-2.36, -1.34, 10.27], [-7.27, -1.41, 10.24], [-3.35, -0.26, 11.31], [-5.3, 1.4, 11.28], [-3.33, 3.03, 11.32], [-8.13, -0.23, 11.29], [-7.67, -2.78, 11.32], [-5.78, -1.11, 11.25], [-4.81, 0.0, 12.33], [-9.58, -0.0, 12.35], [-1.44, 0.27, 13.38], [-1.91, 2.77, 13.38], [-3.84, 1.11, 13.38], [-6.24, 0.27, 13.38], [-4.31, -1.38, 13.38], [-6.24, -3.04, 13.38], [-2.4, 1.38, 14.42], [-7.19, 1.38, 14.42], [-3.35, 2.5, 15.46], [-2.88, -0.0, 15.46], [-0.96, 1.66, 15.46], [-5.75, -1.66, 15.46], [-7.68, -0.0, 15.46], [-5.75, 1.66, 15.46], [-4.8, 2.77, 16.5], [-7.19, -1.38, 16.5], [-8.63, -1.11, 17.54], [-6.71, -2.77, 17.54], [-1.44, -0.27, 17.54], [-3.84, -1.11, 17.54], [-4.31, 1.38, 17.54], [-6.24, -0.27, 17.54], [-2.4, 4.15, 18.58], [-4.8, -0.0, 18.58], [-0.96, 1.11, 19.62], [-2.88, 2.77, 19.62], [-8.15, 0.27, 19.62], [-5.75, 1.11, 19.62], [-5.28, -1.38, 19.62], [-3.35, 0.27, 19.62], [-2.39, 1.38, 20.63], [-4.8, -2.76, 20.65], [-6.22, -2.47, 21.76], [-6.75, 0.01, 21.75], [-1.47, 2.47, 21.76], [-3.85, 1.6, 21.7], [-1.83, 0.0, 21.68], [-3.84, -1.6, 21.66], [-7.23, -1.39, 22.77], [-4.77, 2.78, 22.66], [-8.18, -0.36, 23.91], [-7.56, -2.77, 23.93], [-5.79, -1.02, 23.86], [-3.3, -0.19, 23.7], [-5.45, 1.44, 23.69], [-3.35, 2.92, 23.8], [-2.5, 4.03, 24.96], [-4.71, 0.15, 24.62], [-4.62, -1.04, 25.95], [-1.7, 0.22, 25.69], [-4.27, 1.33, 25.81], [-7.79, 0.29, 41.3], [-4.79, -0.75, 40.57], [-5.98, 1.33, 39.01], [-6.59, -1.79, 38.27], [-5.99, 1.33, 35.9], [-6.59, -1.78, 35.14], [-4.19, 2.37, 33.57], [-4.79, -0.75, 32.81], [-7.88, 0.24, 30.47], [-4.81, -0.78, 29.77], [-6.07, 1.26, 28.41], [-3.04, 0.27, 27.38], [-4.19, 2.37, 41.3], [-1.19, 1.33, 40.57], [-2.39, 3.41, 39.01], [-2.99, 0.29, 38.27], [-2.39, 3.41, 35.9], [-2.99, 0.29, 35.14], [-7.79, 0.29, 33.57], [-1.19, 1.33, 32.81], [-4.07, 2.44, 30.42], [-1.12, 1.4, 29.53], [-9.24, -0.56, 27.74], [-6.49, -1.74, 27.12]], "relaxed_positions_A": [[-7.16, 1.4, 6.7], [-3.46, 0.08, 7.3], [-2.07, 2.29, 6.91], [-4.78, -2.74, 8.31], [-2.57, 1.25, 8.09], [-3.91, 1.68, 9.2], [-1.84, 0.03, 9.23], [-3.86, -1.64, 9.26], [-6.3, -2.5, 9.12], [-6.73, -0.06, 9.1], [-1.51, 2.45, 9.29], [-2.36, -1.34, 10.27], [-7.27, -1.41, 10.24], [-3.35, -0.26, 11.31], [-5.3, 1.4, 11.28], [-3.33, 3.03, 11.32], [-8.13, -0.23, 11.29], [-7.67, -2.78, 11.32], [-5.78, -1.11, 11.25], [-4.81, 0.0, 12.33], [-9.58, -0.0, 12.35], [-1.44, 0.27, 13.38], [-1.91, 2.77, 13.38], [-3.84, 1.11, 13.38], [-6.24, 0.27, 13.38], [-4.31, -1.38, 13.38], [-6.24, -3.04, 13.38], [-2.4, 1.38, 14.42], [-7.19, 1.38, 14.42], [-3.35, 2.5, 15.46], [-2.88, 0.0, 15.46], [-0.96, 1.66, 15.46], [-5.75, -1.66, 15.46], [-7.68, 0.0, 15.46], [-5.75, 1.66, 15.46], [-4.8, 2.77, 16.5], [-7.19, -1.38, 16.5], [-8.63, -1.11, 17.54], [-6.71, -2.77, 17.54], [-1.44, -0.27, 17.54], [-3.84, -1.11, 17.54], [-4.31, 1.38, 17.54], [-6.24, -0.27, 17.54], [-2.4, 4.15, 18.58], [-4.8, 0.0, 18.58], [-0.96, 1.11, 19.62], [-2.88, 2.77, 19.62], [-8.15, 0.27, 19.62], [-5.75, 1.11, 19.62], [-5.28, -1.38, 19.62], [-3.35, 0.27, 19.62], [-2.39, 1.38, 20.66], [-4.8, -2.76, 20.68], [-6.23, -2.46, 21.75], [-6.75, 0.01, 21.74], [-1.46, 2.47, 21.74], [-3.85, 1.62, 21.69], [-1.86, -0.01, 21.68], [-3.82, -1.62, 21.66], [-7.23, -1.39, 22.81], [-4.77, 2.78, 22.7], [-8.19, -0.33, 23.88], [-7.58, -2.78, 23.9], [-5.79, -1.01, 23.85], [-3.33, -0.21, 23.69], [-5.42, 1.42, 23.7], [-3.35, 2.94, 23.79], [-2.51, 4.05, 25.02], [-4.71, 0.14, 24.68], [-4.63, -1.03, 25.99], [-1.75, 0.21, 25.65], [-4.22, 1.33, 25.82], [-7.68, 0.28, 41.38], [-4.69, -0.76, 40.65], [-5.88, 1.31, 39.1], [-6.49, -1.8, 38.36], [-5.89, 1.32, 35.99], [-6.48, -1.8, 35.22], [-4.09, 2.35, 33.66], [-4.69, -0.76, 32.89], [-7.8, 0.23, 30.52], [-4.73, -0.78, 29.83], [-5.99, 1.25, 28.43], [-2.98, 0.31, 27.44], [-4.09, 2.35, 41.38], [-1.09, 1.31, 40.65], [-2.29, 3.39, 39.1], [-2.89, 0.27, 38.36], [-2.29, 3.39, 35.99], [-2.89, 0.28, 35.22], [-7.68, 0.28, 33.66], [-1.09, 1.32, 32.89], [-3.98, 2.45, 30.45], [-1.06, 1.38, 29.63], [-9.19, -0.62, 27.74], [-6.37, -1.79, 27.31]], "largest_force_eV_per_A": 0.038}, "notes_on_the_results": {"warnings": ["Alone, the slab of AlF₃ has rearranged, moving an atom of F by 1.5 Å. Its bare levels are that slab's, and the work is measured against it."]}, "run_times": ["structure search with the learned potential PET-MAD and D3 (96 atoms): 387 s on 16 vCPUs (AMD EPYC).", "r²SCAN+rVV10 potentials and edges of a bulk crystal in our DFT code (8 atoms): 9 s on 16 vCPUs (AMD EPYC).", "HSE06 band edges of a bulk crystal in our DFT code (8 atoms): 10 s on 16 vCPUs (Intel Xeon).", "r²SCAN+rVV10 relaxation of a slab in our DFT code, 5 runs (24 to 96 atoms): 16 to 745 s each on 16 vCPUs (AMD EPYC, Intel Xeon).", "r²SCAN+rVV10 single point of a slab in our DFT code, 5 runs (24 to 96 atoms): 16 to 173 s each on 16 vCPUs (AMD EPYC, Intel Xeon)."]}